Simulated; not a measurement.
{"what": "One Ar atom of 25 eV hits α-quartz SiO₂(0001) with 9.7 geminal silanols per nm², after 6.3 exchanges per nm² of OH for F, along the normal, as an ion from a plasma would", "aimed_at": "a point 0.1 Å from the highest Si atom", "series": "Other records change one of the energy, the projectile, the angle, the aim and the surface.", "method": "Born–Oppenheimer dynamics on r²SCAN forces from plane-wave PAW DFT in VASP, at a cutoff of 400 eV, with the PAW files Si_GW, O_GW_new, H_GW, F_GW_new and Ar_GW, the Γ point, Gaussian smearing of 0.08 eV and no dipole correction. Our script moved the atoms by velocity Verlet, with a varying time step. The slab was relaxed in r²SCAN, to forces of 0.03 eV/Å, and starts at rest, with no thermal or zero-point motion. The Ar arrives as a neutral atom with 25 eV far from the surface, and stands for an ion that has been neutralised on its way in. The atoms at the slab's back are on weak springs, with friction and a mass of at least 16 daltons, so that they take up the shock as a deep solid would. Atoms over 4.8 Å to the side of the first contact have a weaker friction, which takes up what would have spread sideways, unless the projectile has touched them or they're off their sites. Spin-polarised states are tried as atoms come loose. They're also tried every 70 steps while a bond is broken. If a trial's state is lower, and the atom or group that gains the moment is loose, that gets the difference back as motion, having been pulled back by too high a state. Otherwise the difference is lost. Whatever comes clear of the slab is taken out of the cell, and its energy is corrected for the rest of its way by calculating it and the slab apart. The run ends 60 fs after the last atom had 1 eV or was on its way out, or at a limit of time or steps. It goes on for up to 510 fs after the hardest collision while a halogen, or a projectile heavier than He, is driven in and most of the energy is potential, since it may then rebound. This one first stopped at 274 fs, and was continued in case a displaced atom had been slow only at its turning point. If a bond has changed, an atom other than H is over 2 Å from its place, or the slab has gained or lost an atom, it's then relaxed with its back held, which is a sudden quench.", "surface": "The slab was cut from the bulk crystal, with five planes of Si. Its lowest layers are held at the bulk's places, and their cut bonds are capped with OH. Its top was annealed with the learned potential PET-MAD-S 1.6, and r²SCAN+rVV10 then chose among several forms. The modified layer is the lowest of 8,258 structures that a search on learned potentials tried, of which r²SCAN+rVV10 in our DFT code relaxed and ranked the best. It needn't be the form that a plasma leaves. The cell is Si₃₅O₇₅F₉H₁₉, over 144 Å², and 9.5 Å thick. Here only 49 atoms count as its back, and the rest are free. Before the impact, as judged by distance, 9 of the cell's 9 F atoms are already bonded to the host (as 5 SiF and 2 SiF₂).", "known_errors": "This is one trajectory, and no yield or mean. The first collision changes smoothly with the aim and the energy, but what leaves and what damage stays can change wholly with a shift of a few tenths of an Å, as a real surface's vibrations would bring. The surface is undamaged, where one under a plasma is soon disordered. The electrons stay in their ground state, so an ion's neutralisation energy and any heating of the electrons are left out. Along the part of its path that lies no more than 1 Å outside the slab, Lindhard and Scharff's formula puts the projectile's loss to them at 0.4 eV (2% of its energy), which is only a rough guide for so slow an atom, and ignores the slab's gap, which should lessen it. The usual cells' sizes and frictions were tested with the learned potential NEP89 and a ZBL repulsion, on 780 impacts of Ar at 25 to 75 eV on 13 surfaces, against cells of about 800 to 1,500 atoms, which for the amorphous ones were wider but no deeper. The projectile's fate was the same in 97%, and the energy that it kept differed by a mean 0.4% of the impact's. Where either cell lost an atom off its top, both lost as many in about 70%. The counts of broken bonds differed by 28% of their mean. This sort of impact hasn't been checked against measurements.", "doubts": ["Some of these results are doubtful; see the notes after them."], "depths": "Depths count down from the host's top, which is the highest atom of its own elements in the slab at rest, outside any loose molecule, and are negative above that. Bonds are judged by distance.", "first_atoms_near_the_line_of_flight_in_r²SCAN": [{"atom": "F", "depth_Å": -0.15, "off_the_line_by_Å": 1.1, "bonded_to": "1 Si", "its_shortest_bond_Å": 1.58, "Bader_charge_e": -0.83}, {"atom": "O", "depth_Å": 0.43, "off_the_line_by_Å": 1.5, "bonded_to": "1 Si and 1 H", "its_shortest_bond_Å": 0.98, "Bader_charge_e": -1.5}, {"atom": "Si", "depth_Å": 1.03, "off_the_line_by_Å": 0.1, "bonded_to": "3 O and 1 F", "its_shortest_bond_Å": 1.58, "Bader_charge_e": 3.23}, {"atom": "O", "depth_Å": 1.59, "off_the_line_by_Å": 1.41, "bonded_to": "2 Si", "its_shortest_bond_Å": 1.61, "Bader_charge_e": -1.61}], "outcome_in_r²SCAN": "The Ar is reflected, and keeps 1.14 eV (4.6% of its energy). Nothing else leaves within 542 fs. No bond is left broken or new.", "the_trajectory_in_r²SCAN": {"fs": 542, "steps": 373, "the_projectile's_greatest_depth_Å": -0.33, "its_closest_approaches_Å": {"F": 1.73, "H": 2.04, "O": 1.93, "Si": 1.72}, "what_came_clear": [{"what": "Ar", "through": "the top", "clear_after_fs": 186, "kinetic_energy_far_away_eV": 1.14, "degrees_from_the_normal": 29, "turned_by_degrees": 151, "cost_of_the_rest_of_its_way_when_taken_out_eV": 0.02}], "greatest_kinetic_energy_of_one_of_the_slab's_atoms_eV": {"Si": {"in_the_trajectory": 2.33, "from_a_head-on_collision_of_two_free_atoms": 24.24}, "O": {"in_the_trajectory": 4.19, "from_a_head-on_collision_of_two_free_atoms": 20.42}, "H": {"in_the_trajectory": 0.63, "from_a_head-on_collision_of_two_free_atoms": 2.4}, "F": {"in_the_trajectory": 8.0, "from_a_head-on_collision_of_two_free_atoms": 21.84}}, "where_the_energy_is_at_the_end_eV": {"the_motion_of_all_that_left": 1.14, "the_motion_of_all_that_stayed": 3.78, "potential_energy": 4.43, "taken_up_by_friction": 16.96, "lost_by_the_total's_error": -1.33}, "some_steps": {"columns": ["fs", "the projectile's depth, Å", "its kinetic energy, eV", "its nearest atom, Å", "the slab's kinetic energy, eV", "the potential energy, eV"], "rows": [[1.2, -3.2, 25.02, "F 3.24", 0.0, -0.02], [7.1, -2.55, 24.87, "F 2.64", 0.0, 0.12], [13.0, -1.91, 23.45, "F 2.09", 0.05, 1.46], [20.4, -1.19, 15.51, "F 1.73", 2.41, 7.07], [30.4, -0.54, 4.6, "Si 1.73", 11.45, 8.91], [54.1, -0.38, 1.01, "H 2.18", 9.83, 14.11], [81.1, -0.77, 1.09, "H 2.20", 9.36, 14.42], [108.1, -1.28, 1.13, "H 2.73", 9.9, 13.24], [135.0, -1.83, 1.16, "H 2.99", 10.53, 11.34], [160.3, -2.36, 1.17, "H 3.22", 9.67, 11.04], [186.3, -2.9, 1.17, "H 3.39", 8.81, 10.81], [226.7, null, null, null, 8.76, 9.31], [511.8, null, null, null, 4.1, 4.7]]}}, "the_hardest_collision": {"about": "The step with the greatest force on the projectile, before anything had left. Its potential energy counts from the slab at rest and the projectile far away, and is a single point in each method on r²SCAN's structures.", "fs": 30.4, "depth_Å": -0.54, "nearest_atom": "Si", "distance_Å": 1.73, "r²SCAN_force_eV_per_Å": 21.0, "the_projectile's_kinetic_energy_eV": 4.6, "potential_energy_eV": {"r²SCAN": 8.91, "r²SCAN+rVV10": 8.75, "PBEsol": 8.45, "RPBE": 9.47}, "the_methods'_spread": "1.02 eV, which is 4% of the impact's energy"}, "starting_structure": {"about": "36 atoms at and beneath the first contact, relaxed in r²SCAN. All places are in Cartesian Å, with x and y from the aim, and z from the host's top. The line of flight crosses x = y = 0 at z = -1.03.", "cell": [[6.439, 11.153, 0.0], [-12.878, 0.0, 0.0], [0.0, 0.0, 23.5]], "r²SCAN_gap_on_these_k-points_eV": 6.53, "atoms": ["F -0.89 0.65 0.15", "F 2.76 3.87 0.06", "H 2.60 -0.91 0.03", "O 3.56 -0.70 -0.02", "F 0.05 -3.92 -0.02", "H 0.28 -2.10 -0.09", "H 3.94 1.03 -0.16", "O 4.38 1.88 -0.43", "O 0.73 -1.31 -0.43", "F -4.29 0.25 -0.54", "F -0.46 3.36 -0.62", "Si -0.09 -0.03 -1.03", "Si 3.60 3.15 -1.06", "Si -1.04 4.75 -1.08", "Si -3.83 -3.23 -1.09", "Si 0.81 -4.82 -1.11", "Si 4.38 -1.57 -1.13", "O 1.08 0.91 -1.59", "O -3.57 2.47 -1.60", "O -2.61 -2.33 -1.62", "O 2.04 -3.95 -1.68", "O -1.14 -0.31 -2.23", "O 2.59 2.87 -2.30", "O 3.42 -1.86 -2.39", "Si -2.18 -1.38 -2.86", "Si 1.52 1.81 -2.87", "Si 2.41 -3.00 -2.93", "O -3.47 -0.67 -3.52", "O 0.24 2.53 -3.53", "O 1.10 -2.30 -3.54", "O -2.34 2.54 -3.97", "O 2.20 0.90 -4.03", "O -1.47 -2.25 -4.02", "Si -0.90 2.30 -4.66", "Si -0.02 -2.49 -4.69", "O -0.87 0.81 -5.27"]}, "notes_on_the_results": {"doubts": ["The total energy rose by up to 1.33 eV (5% of the impact's energy)."]}, "run_times": ["r²SCAN relaxation in VASP (138 atoms): 1,604 s on 32 vCPUs (Intel Xeon).", "single points of a free atom or molecule in VASP, in several spin states (r²SCAN) (1 atoms): 32 s on 16 vCPUs (AMD EPYC).", "a leg of a r²SCAN trajectory in VASP, 4 runs (139 atoms): 1,723 to 7,258 s each on 32 vCPUs (AMD EPYC, Intel Xeon).", "r²SCAN relaxation in VASP, after an impact, 2 runs (138 atoms): 685 to 4,878 s each on 32 vCPUs (AMD EPYC, Intel Xeon).", "single points in VASP (r²SCAN, r²SCAN+rVV10, PBEsol, RPBE), 2 runs (138 to 139 atoms): 397 to 495 s each on 32 vCPUs (AMD EPYC).", "single points of a free atom or molecule in VASP, in several spin states (r²SCAN, r²SCAN+rVV10, PBEsol, RPBE) (1 atoms): 54 s on 16 vCPUs (AMD EPYC).", "r²SCAN single point in VASP, with Bader's charges by critic2 (138 atoms): 198 s on 32 vCPUs (AMD EPYC)."]}